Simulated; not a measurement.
{"material": "P6₃/mmc WSe₂(0001) on R-3 ScCl₃(0001)", "family": "junctions of semiconductors and insulators", "design": {"substrate": "ScCl3", "film": "WSe2", "fit": 1}, "method": "One abrupt interface between two stoichiometric slabs in vacuum, at 0 K, with the film strained to the substrate. Each crystal was relaxed beforehand in r²SCAN+rVV10 in VASP. The learned potential PET-MAD ranked its faces and endings, and with D3 chose the arrangement, and but for a ferromagnet set the film's thinning and inner displacements and each slab's far face, which DFT holds as they are. r²SCAN+rVV10 in our DFT code (PAW, 480 eV, dipole correction) relaxed up to 6 Å on each side of the interface, and the same atoms of each slab alone, for up to three pairs of endings. The values are those of the pair with the highest work of separation less what its two cuts cost in the potential. Band edges are those of the unstrained bulk crystals in HSE06, plus any spin–orbit shift from r²SCAN in VASP, lined up by the atoms' potentials in each slab's middle, and followed to the interface along any field there.", "check_against_measurements": {"summary": "The valence offsets were compared with published measurements on 103 pairs, whatever face was measured, and the conduction offsets on 40, many of them derived from measured gaps. They were 0.91 and 0.93 eV off (root mean square). Half of the valence offsets were within 0.38 eV, but 19 missed by over 1 eV, and the worst by 3.9 eV. Sorted afterwards, those with a face that is said to be made neutral by a partly filled plane, or with a warning of a field, did no better than predicting no change, and those with a gap of over 6 eV were about 1.2 eV off. The work and the dipole are unchecked. About a fifth of the library was added after this comparison: most of its magnets, ordered alloys and semimetals, every crystal of over 24 atoms, and those with Pr, Nd or a noble gas.", "properties": {"valence offset": {"bar": "missed, with a mean error in a change of 0.92 eV, against a bar of 0.35 and 1.76 for predicting no change", "least_change_taken_as_resolved": "0.95 eV"}, "conduction offset": {"bar": "missed, with a mean error in a change of 0.70 eV, against a bar of 0.35 and 1.42 for predicting no change", "least_change_taken_as_resolved": "0.95 eV"}}}, "known_limit": "Our DFT code often warns that a k-mesh, which is shifted off Γ, lacks the crystal's symmetry. For 107 bulk crystals with that warning, the HSE06 gaps were within 0.1 eV of VASP's. Its effect on the slabs is untested.", "warnings": ["Nothing tests whether the two crystals would react, or whether this interface could be grown. Other faces, endings or oxygen contents can give very different values."], "substrate": {"formula": "ScCl3", "space_group": "R-3", "lattice_lengths_A": [6.348, 6.348, 17.608], "face": "(0001)", "cells_in_the_ending": 1, "outer_planes_before_relaxing": "Cl₃, Sc₂ at 1.4 Å, Cl₃ at 2.8 Å", "hse06_gap_eV": 5.15, "spin_orbit_coupling_included": false, "bare_ionisation_energy_eV": 8.86, "bare_electron_affinity_eV": 3.71}, "film": {"formula": "WSe2", "space_group": "P6_3/mmc", "lattice_lengths_A": [3.299, 3.299, 13.083], "face": "(0001)", "cells_in_the_ending": 1, "outer_planes_before_relaxing": "Se, W at 1.7 Å", "hse06_gap_eV": 1.42, "spin_orbit_coupling_included": true, "bare_ionisation_energy_eV": 4.92, "bare_electron_affinity_eV": 3.5}, "fit": "4 cells of WSe₂(0001) on 1 of ScCl₃(0001), with [2-1-10] along [1-210], in 34.9 Å² and 80 atoms; the film is strained by −3.8% and −3.8% in the plane and +2.5% along its normal", "values": {"valence_offset_eV": 3.98, "conduction_offset_eV": 0.25, "work_of_separation_J_per_m2": 0.23, "shortest_distance_across_A": 3.57, "interface_dipole_eV": 0.05, "alignment": "staggered (type II), with the lower conduction edge in ScCl₃ and the higher valence edge in WSe₂"}, "standard_errors": {}, "definitions": {"valence_offset_eV": "The film's valence edge less the substrate's.", "conduction_offset_eV": "The film's conduction edge less the substrate's.", "work_of_separation_J_per_m2": "The energy to part the interface into two relaxed slabs, with the film still strained.", "shortest_distance_across_A": "The shortest distance between an atom of the substrate and one of the film.", "interface_dipole_eV": "How far joining raises the film's levels against the substrate's, from where a common vacuum level puts them."}, "search": ["the learned potential PET-MAD, with D3's dispersion, relaxed 32 placings, and has a work of separation of 0.29 J/m² for this one", "ScCl₃ ends, before relaxing and in one cell of its face, in Cl₃, Sc₂ at 1.4 Å, Cl₃ at 2.8 Å", "WSe₂ ends, before relaxing and in one cell of its face, in Se, W at 1.7 Å"], "other_endings": [], "bonding": "shortest distance across 3.57 Å (Se–Cl, the film's atom first); contacts within 1.17 times their covalent radii and 0.7 Å of both atoms' shortest: none", "structure": {"cell_A": [[6.348, 0.0, 0.0], [-3.174, 5.498, 0.0], [0.0, 0.0, 61.44]], "symbols": "Cl Cl Cl Sc Sc Cl Cl Cl Cl Cl Cl Sc Sc Cl Cl Cl Cl Cl Cl Sc Sc Cl Cl Cl Cl Cl Cl Sc Sc Cl Cl Cl Se W Se Se W Se Se W Se Se W Se Se W Se Se W Se Se W Se Se W Se Se W Se Se W Se Se W Se Se W Se Se W Se Se W Se Se W Se Se W Se", "substrate_atoms": 32, "positions_from_the_learned_potential_A": [[4.08, 3.67, 6.94], [4.31, 0.13, 6.93], [1.13, 1.7, 6.93], [3.17, 1.83, 8.35], [6.34, 0.0, 8.35], [2.26, 3.66, 9.76], [5.21, 1.71, 9.77], [2.04, 0.13, 9.76], [0.92, 1.83, 12.83], [-2.05, 3.78, 12.83], [1.13, 5.38, 12.83], [-3.17, 5.5, 14.25], [-0.0, 3.67, 14.25], [-0.92, 1.83, 15.66], [-1.13, 5.38, 15.66], [2.05, 3.79, 15.66], [4.09, 0.0, 18.7], [1.13, 1.95, 18.7], [4.3, 3.54, 18.7], [-0.0, 3.67, 20.12], [3.17, 1.83, 20.12], [-0.92, 5.5, 21.53], [2.05, 3.55, 21.53], [-1.13, 1.95, 21.53], [4.07, 3.7, 24.59], [4.26, 0.15, 24.59], [1.09, 1.76, 24.59], [3.14, 1.87, 25.98], [6.32, 0.04, 25.98], [2.26, 3.7, 27.43], [5.17, 1.72, 27.43], [1.99, 0.18, 27.42], [-1.78, 4.72, 54.51], [2.98, 0.14, 52.79], [-1.79, 4.72, 51.08], [2.97, 0.14, 47.73], [-1.79, 4.73, 46.02], [2.97, 0.14, 44.3], [-1.79, 4.73, 41.03], [2.97, 0.14, 39.32], [-1.79, 4.72, 37.6], [2.98, 0.14, 34.25], [-1.78, 4.72, 32.54], [2.99, 0.14, 30.83], [1.39, 4.72, 54.51], [6.15, 0.14, 52.79], [1.39, 4.72, 51.08], [6.14, 0.14, 47.73], [1.38, 4.73, 46.02], [6.14, 0.14, 44.3], [1.39, 4.73, 41.03], [6.15, 0.14, 39.32], [1.39, 4.72, 37.6], [6.16, 0.14, 34.25], [1.4, 4.72, 32.54], [6.16, 0.14, 30.83], [-0.19, 1.97, 54.51], [1.39, 2.88, 52.79], [-0.2, 1.97, 51.08], [1.38, 2.89, 47.73], [-0.21, 1.98, 46.02], [1.38, 2.89, 44.3], [-0.2, 1.98, 41.03], [1.39, 2.89, 39.32], [-0.2, 1.98, 37.6], [1.4, 2.89, 34.25], [-0.19, 1.97, 32.54], [1.39, 2.88, 30.83], [2.98, 1.97, 54.51], [4.56, 2.88, 52.79], [2.98, 1.97, 51.08], [4.55, 2.89, 47.73], [2.97, 1.98, 46.02], [4.55, 2.89, 44.3], [2.97, 1.98, 41.03], [4.56, 2.89, 39.32], [2.97, 1.98, 37.6], [4.57, 2.89, 34.25], [2.98, 1.97, 32.54], [4.57, 2.89, 30.83]], "relaxed_positions_A": [[4.08, 3.67, 6.94], [4.31, 0.13, 6.93], [1.13, 1.7, 6.93], [3.17, 1.83, 8.35], [6.34, 0.0, 8.35], [2.26, 3.66, 9.76], [5.21, 1.71, 9.77], [2.04, 0.13, 9.76], [0.92, 1.83, 12.83], [-2.05, 3.78, 12.83], [1.13, 5.38, 12.83], [-3.17, 5.5, 14.25], [0.0, 3.67, 14.25], [-0.92, 1.83, 15.66], [-1.13, 5.38, 15.66], [2.05, 3.79, 15.66], [4.09, 0.0, 18.7], [1.13, 1.95, 18.7], [4.3, 3.54, 18.7], [0.0, 3.67, 20.12], [3.17, 1.83, 20.12], [-0.92, 5.5, 21.53], [2.05, 3.55, 21.53], [-1.13, 1.95, 21.53], [4.07, 3.7, 24.58], [4.27, 0.15, 24.58], [1.1, 1.75, 24.58], [3.14, 1.87, 26.0], [6.32, 0.04, 25.99], [2.25, 3.7, 27.41], [5.18, 1.73, 27.41], [2.0, 0.17, 27.41], [-1.78, 4.71, 54.46], [2.98, 0.13, 52.75], [-1.78, 4.71, 51.04], [2.97, 0.14, 47.69], [-1.79, 4.72, 45.98], [2.97, 0.14, 44.26], [-1.78, 4.72, 40.99], [2.98, 0.14, 39.27], [-1.78, 4.72, 37.56], [2.99, 0.14, 34.26], [-1.77, 4.72, 32.55], [2.99, 0.14, 30.84], [1.4, 4.71, 54.46], [6.15, 0.13, 52.75], [1.39, 4.71, 51.04], [6.14, 0.14, 47.69], [1.38, 4.72, 45.98], [6.14, 0.14, 44.26], [1.39, 4.72, 40.99], [6.15, 0.14, 39.27], [1.39, 4.72, 37.56], [6.16, 0.14, 34.26], [1.4, 4.72, 32.55], [6.16, 0.14, 30.83], [-0.19, 1.97, 54.46], [1.39, 2.88, 52.75], [-0.2, 1.96, 51.04], [1.38, 2.89, 47.69], [-0.21, 1.97, 45.98], [1.38, 2.89, 44.26], [-0.2, 1.97, 40.99], [1.39, 2.89, 39.27], [-0.2, 1.97, 37.56], [1.4, 2.89, 34.26], [-0.19, 1.97, 32.55], [1.39, 2.88, 30.84], [2.98, 1.97, 54.46], [4.57, 2.88, 52.75], [2.98, 1.96, 51.04], [4.56, 2.89, 47.69], [2.97, 1.97, 45.98], [4.56, 2.89, 44.26], [2.98, 1.97, 40.99], [4.56, 2.89, 39.27], [2.98, 1.97, 37.56], [4.57, 2.89, 34.26], [2.99, 1.97, 32.55], [4.57, 2.89, 30.83]], "largest_force_eV_per_A": 0.031}, "run_times": ["structure search with the learned potential PET-MAD and D3 (80 atoms): 76 s on 16 vCPUs (Intel Xeon).", "r²SCAN+rVV10 potentials and edges of a bulk crystal in our DFT code, 2 runs (6 to 8 atoms): 6 to 7 s each on 16 vCPUs (AMD EPYC).", "HSE06 band edges of a bulk crystal in our DFT code, 2 runs (6 to 8 atoms): 12 to 15 s each on 16 vCPUs (AMD EPYC).", "r²SCAN+rVV10 relaxation of a slab in our DFT code, 3 runs (32 to 80 atoms): 26 to 319 s each on 16 vCPUs (AMD EPYC, Intel Xeon).", "r²SCAN+rVV10 single point of a slab in our DFT code, 3 runs (32 to 80 atoms): 12 to 122 s each on 16 vCPUs (AMD EPYC, Intel Xeon)."]}